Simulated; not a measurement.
{"formula": "Y2CuSn", "space_group": "Amm2", "property": "Bader charges", "method": {"name": "r²SCAN, with Bader's analysis of the density", "program": "our DFT code", "known_error": "In our tests on over 100 crystals, our DFT code's and VASP's mean charges of an element differed by 0.01 e in the median, and by about 0.3 e at most, in perchlorates, where our DFT code's match a calculation with all the electrons."}, "notes": ["A Bader charge is not an oxidation state: in a salt it's usually smaller, and in an alloy it also counts how the atoms share the space.", "Our own script averages the atoms' charges, and gives any maximum of the density on a bond between two like atoms of a non-metal or metalloid to those atoms.", "Electrons between the atoms, as in an electride, count as an atom's unless the density has a maximum there.", "The values leave out spin–orbit coupling."], "values": {"mean_charges_e": {"Y": 1.61, "Cu": -1.45, "Sn": -1.77}, "mean_basin_volumes_Å3": {"Y": 18.0, "Cu": 28.3, "Sn": 36.0}}, "structure": {"cell": {"a": 4.273, "b": 4.227, "c": 11.114}, "sites": [["Y", "2a", 0, 0, 0], ["Y", "2b", 0.5, 0, 0.2827], ["Cu", "2a", 0, 0, 0.7242], ["Sn", "2b", 0.5, 0, 0.5701]], "relaxed_in": "r²SCAN", "starting_structure": "a guess, made by putting other elements into a known structure and scaling its cell"}, "ground_state": {"method": "r²SCAN", "program": "our DFT code", "energy_above_hull_meV_per_atom": 104, "magnetic_order": "none"}, "run_times": {"this_property": ["Our DFT code, r²SCAN single point with Bader charges (4 atoms, 2,160 k-points): 48 s on 4 vCPUs (AMD EPYC)."]}}